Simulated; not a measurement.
{"property": "nucleation of a metal on a surface: a small cluster, flat against heaped", "metal": "Au", "atoms": 6, "substrate": "monolayer MoS₂", "series": ["Au clusters on monolayer MoS₂, by the number of atoms", "Clusters of 6 atoms on monolayer MoS₂, by the metal", "Clusters of 6 Au atoms, by the substrate"], "slab": "It's one free-standing layer. Its cell has 48 atoms.", "method": "Plane-wave PAW DFT, with a dipole correction, a 2×2 k-mesh and 0.03 eV of Gaussian smearing, from which the energies are extrapolated to none. r²SCAN+rVV10 (cutoff 450 eV) chose the structures. PBEsol (420 eV) and rev-vdW-DF2 (420 eV) relaxed those again wherever they give a value, with no wider search. Each of these has its own lattice constant. HSE06+D3(BJ) (420 eV) gives single points on r²SCAN+rVV10's structures. In the DFT code each final energy had a search for lower electronic states with collinear spins, which doesn't try every magnetic order. There is no spin–orbit, zero-point or thermal term, and no vibrations were calculated. The free atom is in each method's lowest state, which needn't be the real atom's.", "search": "The learned potentials PET-MAD-S v1.6.0 and PET-OMat-S v1.0.0 (with D3) and a third one relaxed 506 random, grown and altered starts, and any that split or came within 4.3 Å of its periodic image was dropped. r²SCAN+rVV10 at 450 eV on a 1×1 k-mesh shifted off Γ began to relax 20 of their low structures, and went on with 5, of which 3 had the full settings. A potential also chose some of the relaxations' steps, but every structure here ends on DFT's own forces (at most 0.06 eV/Å, or 0.08 in the other relaxed methods).", "definitions": "A cluster is heaped if an atom sits on top of others, or stands over 1.2 Å above one and clearly further from the slab, so an upright one counts. Any other is called flat, and can be tilted, puckered or even three-dimensional. Either may be a saddle. One under which a bond of the slab has parted counts apart, as reacted. Reactions, alloying and defects weren't searched for. But for their difference, the energies are of the lower of flat and heaped, and a positive binding is a gain.", "known_errors": "This method missed our own marks against measurements. In r²SCAN+rVV10, dimers' binding on metals had a median error of 47% (0.09 eV; always guessing the measured median gives 34%), too strong in 6 of 14, with the right sign in 10 of 11 changes over 0.1 eV. Lone atoms' binding, nearly all on metals, had a median error of 26% (0.53 eV; always guessing the measured median gives 15%), too strong in 21 of 26, with the right sign in 48 of 62 changes over 0.1 eV. Whether the flat cluster of six is the lower gave the observed wetting in 50 of 59 pairs, and wrongly said 'wets' in 9 and 'does not wet' in 0, while guessing that metals alone are wetted gets 50. No nitride, silica or passivated face was among these. A search of twice the effort from another seed, on 25 random pairs of this sort, ended over 0.1 eV lower for 8 of 129 structures and as much higher for 1 (by at most 1.2 eV, or 11% of that one's binding against free atoms). It found 6 forms that the first hadn't, and missed 3. With a denser mesh (and a metal one layer thicker) or a wider sheet, the binding per atom of 12 clusters of four against free atoms moved by at most 0.09 eV (2%). Heaped less flat moved by at most 0.11 eV (10% of its mean size), but for one case whose new search missed the lowest heap, by 2.0 eV.", "doubts": ["Some of these results are doubtful; see the notes after them."], "note": "Its flat form's atoms differ in height by 1.1 Å, so that form isn't a level layer.", "energies_eV": {"heaped less flat, for the whole cluster (positive if flat is lower)": {"r²SCAN+rVV10": -0.11, "PBEsol": -0.26, "rev-vdW-DF2": -0.14, "HSE06+D3(BJ)": 0.22}, "binding per atom, against lone adatoms": {"r²SCAN+rVV10": 1.48, "PBEsol": 1.55, "rev-vdW-DF2": 1.37, "HSE06+D3(BJ)": 1.39}, "binding of the last atom, against a lone adatom": {"r²SCAN+rVV10": 2.25, "PBEsol": 2.36, "rev-vdW-DF2": 2.11}, "energy per atom over the bulk metal": {"r²SCAN+rVV10": 1.3, "PBEsol": 1.2, "rev-vdW-DF2": 1.1}, "binding per atom, against free atoms": {"r²SCAN+rVV10": 2.52, "PBEsol": 2.54, "rev-vdW-DF2": 2.27, "HSE06+D3(BJ)": 2.34}, "binding against two clusters, of 4 and 2 atoms": {"r²SCAN+rVV10": 1.8, "PBEsol": 1.85, "rev-vdW-DF2": 1.49, "HSE06+D3(BJ)": 1.75}, "binding against two clusters, of 3 and 3 atoms": {"r²SCAN+rVV10": 2.51, "PBEsol": 2.61, "rev-vdW-DF2": 2.3}}, "agreement_on_the_sign": {"heaped less flat, for the whole cluster (positive if flat is lower)": "the DFT methods disagree", "binding per atom, against lone adatoms": "all 4 DFT methods agree"}, "structures_in_r²SCAN+rVV10": {"surface_cell_ang": [[12.69, 0.0], [6.34, 10.99]], "flat": {"shape": "three-dimensional", "raised_atoms": 0, "distances_between_neighbours_ang": [2.62, 2.62, 2.66, 2.66, 2.69, 2.69, 2.72, 2.73, 2.73], "each_atom's_nearest_in_the_slab_ang": ["S 2.40", "S 2.48", "S 2.47", "S 3.45", "S 3.45", "S 2.47"], "heights_over_the_clean_slab's_highest_atom_but_H_ang": [2.28, 2.39, 2.29, 3.42, 3.42, 2.29], "largest_move_of_a_slab_atom_but_H_ang": 0.03, "bader_charge_e": 0.05, "atoms'_Hirshfeld_moments_muB": [0.0, 0.0, 0.0, 0.0, 0.0, 0.0], "moment_of_the_cell_muB": 0.0, "highest_filled_and_lowest_empty_level_on_the_mesh_from_the_vacuum_eV": [-5.65, -4.58], "binding_within_the_cluster_lifted_off_and_frozen_eV": 12.16, "binding_of_that_frozen_cluster_to_the_slab_eV": 2.83, "distance_to_its_periodic_image_ang": 7.3, "atoms_from_its_middle_ang": ["Au -0.01 -2.66 -0.40", "Au 0.00 1.46 -0.29", "Au 2.69 1.27 -0.39", "Au 1.36 -0.68 0.74", "Au -1.36 -0.67 0.74", "Au -2.68 1.28 -0.39"], "nearest_slab_atoms_ang": ["S 0.01 -3.40 -2.69", "S -3.17 2.08 -2.68", "S 3.19 2.08 -2.68", "S 0.01 2.09 -2.69", "S 1.59 -0.67 -2.70", "S -1.57 -0.67 -2.70"]}, "heaped": {"shape": "planar", "raised_atoms": 3, "distances_between_neighbours_ang": [2.59, 2.59, 2.61, 2.61, 2.68, 2.68, 2.7, 2.7, 2.83], "each_atom's_nearest_in_the_slab_ang": ["S 2.35", "S 2.40", "S 4.84", "S 4.84", "S 2.40", "S 6.82"], "heights_over_the_clean_slab's_highest_atom_but_H_ang": [2.31, 2.34, 4.59, 4.59, 2.34, 6.78], "largest_move_of_a_slab_atom_but_H_ang": 0.04, "bader_charge_e": -0.03, "atoms'_Hirshfeld_moments_muB": [0.0, 0.0, 0.0, 0.0, 0.0, 0.0], "moment_of_the_cell_muB": 0.0, "highest_filled_and_lowest_empty_level_on_the_mesh_from_the_vacuum_eV": [-5.7, -4.77], "binding_within_the_cluster_lifted_off_and_frozen_eV": 12.79, "binding_of_that_frozen_cluster_to_the_slab_eV": 2.31, "distance_to_its_periodic_image_ang": 7.3, "atoms_from_its_middle_ang": ["Au 0.00 0.00 -1.51", "Au -1.34 2.34 -1.49", "Au -0.70 1.23 0.77", "Au 0.71 -1.22 0.77", "Au 1.36 -2.33 -1.49", "Au -0.03 -0.02 2.95"], "nearest_slab_atoms_ang": ["S 0.00 0.00 -3.86", "S 1.59 -2.76 -3.83", "S -1.59 2.76 -3.83"]}}, "states_in_HSE06+D3(BJ)": {"flat": {"moment_of_the_cell_muB": 0.0, "highest_filled_and_lowest_empty_level_on_the_mesh_from_the_vacuum_eV": [-5.7, -4.4]}, "heaped": {"moment_of_the_cell_muB": 0.0, "highest_filled_and_lowest_empty_level_on_the_mesh_from_the_vacuum_eV": [-5.84, -4.65]}, "clean slab": {"band_edges_from_the_vacuum_on_a_3x3_mesh_through_Gamma_eV": [-6.38, -4.23]}, "D3's_part_of_heaped_less_flat_which_can_jump_with_coordination_eV": 0.82}, "beyond_DFT": "RPA single points on r²SCAN+rVV10's structures put the heaped cluster -0.16 eV from the flat one. They take PBEsol's orbitals without spin, a cutoff of 570 eV, a screening cutoff of 300 eV and the same k-mesh, and their convergence in those wasn't tested.", "lone_adatom": {"binding_against_the_free_atom_eV": {"r²SCAN+rVV10": 1.04, "PBEsol": 0.99, "rev-vdW-DF2": 0.9, "HSE06+D3(BJ)": 0.94}, "in_r²SCAN+rVV10": {"each_atom's_nearest_in_the_slab_ang": ["S 2.31"], "heights_over_the_clean_slab's_highest_atom_but_H_ang": [2.28], "largest_move_of_a_slab_atom_but_H_ang": 0.03, "bader_charge_e": -0.06, "atoms'_Hirshfeld_moments_muB": [0.6], "moment_of_the_cell_muB": 1.0, "highest_filled_and_lowest_empty_level_on_the_mesh_from_the_vacuum_eV": [-5.3, -4.57]}}, "free_atom's_unpaired_electrons": {"r²SCAN+rVV10": 1.0, "PBEsol": 1.0, "rev-vdW-DF2": 1.0, "HSE06+D3(BJ)": 1.0}, "bulk_metal_cohesive_energy_eV": {"r²SCAN+rVV10": 3.82, "PBEsol": 3.73, "rev-vdW-DF2": 3.37}, "clean_slab_in_r²SCAN+rVV10": {"band_edges_from_the_vacuum_on_a_3x3_mesh_through_Gamma_eV": [-6.16, -4.39]}, "other_runs": "Those of the lone adatom, the clean slab and the other references are in this pair's record of two atoms, and each smaller cluster's in its own.", "notes_on_the_results": {"doubts": ["The program questioned the state or energy of the flat cluster of 5 in r²SCAN+rVV10 (unconfirmed_state)."]}, "run_times": ["relaxations with a learned potential, and not DFT, 5 runs (54 atoms): 1 to 16 s each on one shared H100.", "search for a cluster's structures on the learned potential PET-MAD-S v1.6.0 (54 atoms): 175 s on 8 vCPUs (AMD EPYC).", "search for a cluster's structures on the learned potential PET-OMat-S v1.0.0 (54 atoms): 154 s on 8 vCPUs (AMD EPYC).", "r²SCAN+rVV10 points of a first look at a cluster, in the DFT code, 11 runs (54 atoms): 57 to 90 s each on 8 vCPUs (AMD EPYC).", "r²SCAN+rVV10 points of a first look at a cluster (first steps chosen on PET-MAD-S v1.6.0, corrected to them), in the DFT code, 4 runs (54 atoms): 63 to 107 s each on 8 vCPUs (AMD EPYC).", "r²SCAN+rVV10 points of a first look at a cluster (first steps chosen on PET-OMat-S v1.0.0, corrected to them), in the DFT code, 5 runs (54 atoms): 61 to 110 s each on 8 vCPUs (AMD EPYC).", "r²SCAN+rVV10 points that relax a cluster (first steps chosen on PET-OMat-S v1.0.0, corrected to them), in the DFT code (54 atoms): 31 s on 8 vCPUs (AMD EPYC).", "r²SCAN+rVV10 points that relax a cluster, in the DFT code, 2 runs (54 atoms): 17 to 25 s each on 8 vCPUs (AMD EPYC).", "r²SCAN+rVV10 points that relax a cluster, with the search for lower states (first steps chosen on PET-OMat-S v1.0.0, corrected to them), in the DFT code (54 atoms): 148 s on 16 vCPUs (AMD EPYC).", "r²SCAN+rVV10 points that relax a cluster, with the search for lower states, in the DFT code, 2 runs (54 atoms): 160 to 244 s each on 16 vCPUs (AMD EPYC).", "PBEsol points that relax a cluster, with the search for lower states (first steps chosen on PET-OMat-S v1.0.0, corrected to them), in the DFT code (54 atoms): 72 s on 16 vCPUs (AMD EPYC).", "rev-vdW-DF2 points that relax a cluster, with the search for lower states (first steps chosen on PET-OMat-S v1.0.0, corrected to them), in the DFT code (54 atoms): 58 s on 16 vCPUs (AMD EPYC).", "HSE06+D3(BJ) single point of a cluster on its slab, with the search for lower states, in the DFT code, 2 runs (54 atoms): 29 to 31 s each on one H200.", "r²SCAN+rVV10 single points of a cluster lifted off its slab, with the search for lower states, in the DFT code, 2 runs (6 atoms): 29 to 37 s each on 8 vCPUs (AMD EPYC).", "PBEsol points that relax a cluster, with the search for lower states, in the DFT code (54 atoms): 72 s on 16 vCPUs (AMD EPYC).", "rev-vdW-DF2 points that relax a cluster, with the search for lower states, in the DFT code (54 atoms): 97 s on 16 vCPUs (AMD EPYC).", "RPA single points on PBEsol's orbitals in the DFT code (54 atoms): 7,022 s on one H100."]}